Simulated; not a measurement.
{"material": "amorphous Ge₁₃Sb₅Te₇₁.₃Se₁₀.₇", "family": "chalcogenide glasses", "design": {"Ge": 13, "As": 0, "Sb": 5, "Si": 0, "Ga": 0, "chalcogens": {"Te": 87, "Se": 13}}, "nominal_atomic_percent": {"Ge": 13, "Sb": 5, "Te": 71.34, "Se": 10.66}, "method": "One small cell of this glass, which a learned potential quenched from the melt. r²SCAN-D3 in the DFT code relaxed the atoms without spin, in a cell whose volume the potential had set, and HSE06 was run on the result. A gap lies between a cell's highest filled and lowest empty levels at Γ. The gap without tail states leaves about four orbitals per hundred atoms out of each band. The formation energy is from the elements' crystals, with no correction. The quench is many orders of magnitude faster than any real melt's, and the glass has no hydrogen or pores, so a deposited film may be denser or lighter. This composition may crystallise or unmix when it is really melted. In tests r²SCAN-D3 lowered the potential's resting cells by 20 to 75 meV/atom, so the potential's structures are approximate.", "check_against_measurements": "None of these values has been checked against measurements.", "atoms_in_the_cell": {"Ge": 11, "Sb": 4, "Se": 8, "Te": 57}, "shows_crystalline_order": false, "formation_energy_ev_per_atom": 0.028, "r2scan_gap_ev": 0.752, "r2scan_gap_without_tail_states_ev": 1.03, "hse06_gap_ev": 1.121, "hse06_gap_without_tail_states_ev": 1.411, "relaxation": {"converged": true, "steps": 26, "energy_change_ev": -3.211, "largest_force_left_ev_per_angstrom": 0.032}, "structure_from_the_learned_potential": {"cubic_cell_side_angstrom": 14.128, "positions_angstrom": {"Ge": [[12.53, 10.436, 11.785], [10.227, 4.139, 2.183], [10.637, 8.46, 9.811], [4.995, 6.3, 3.34], [3.101, 8.112, 9.673], [12.207, 2.932, 4.679], [11.67, 13.367, 5.536], [2.402, 4.73, 11.058], [5.262, 7.047, 10.244], [11.539, 9.632, 6.477], [9.48, 2.03, 9.848]], "Sb": [[3.641, 11.453, 11.181], [9.836, 0.653, 13.276], [5.841, 10.24, 2.713], [13.947, 13.529, 13.524]], "Se": [[2.482, 9.151, 11.713], [9.665, 8.686, 7.636], [11.678, 1.461, 6.495], [6.036, 12.543, 4.014], [9.397, 12.985, 4.89], [13.538, 12.494, 11.14], [4.741, 5.044, 11.448], [2.925, 9.547, 7.761]], "Te": [[3.448, 0.707, 5.75], [1.141, 11.162, 0.449], [7.341, 1.111, 2.217], [4.7, 7.363, 0.944], [3.135, 13.725, 3.202], [4.084, 3.258, 0.701], [13.038, 9.526, 0.09], [13.293, 12.538, 3.645], [7.534, 6.555, 3.898], [5.989, 1.489, 12.206], [0.563, 0.627, 2.626], [6.727, 6.529, 8.161], [7.665, 6.489, 13.867], [11.523, 1.868, 2.357], [3.592, 7.378, 5.276], [8.379, 2.418, 7.519], [0.906, 3.233, 7.439], [9.922, 6.112, 10.704], [12.023, 2.783, 9.961], [1.491, 6.152, 9.043], [8.375, 10.779, 1.359], [1.307, 3.515, 0.632], [0.97, 0.47, 6.898], [7.773, 3.774, 1.256], [13.228, 8.734, 9.918], [6.09, 10.633, 9.908], [11.656, 5.535, 0.505], [4.497, 11.871, 0.305], [5.883, 11.936, 6.534], [2.767, 9.701, 3.78], [11.217, 12.644, 0.352], [6.605, 8.641, 11.834], [8.068, 3.341, 11.614], [4.19, 3.742, 3.462], [2.056, 7.88, 1.764], [9.917, 10.342, 11.472], [1.107, 5.721, 13.116], [13.228, 8.245, 3.564], [9.669, 13.714, 10.656], [10.876, 9.717, 3.927], [13.554, 7.955, 6.319], [4.787, 5.055, 6.917], [6.503, 2.23, 4.563], [11.191, 5.093, 8.487], [5.711, 2.381, 8.255], [7.118, 12.456, 13.694], [7.253, 9.026, 5.014], [10.523, 4.933, 4.667], [5.831, 0.016, 9.869], [0.439, 4.051, 4.839], [12.321, 11.869, 7.567], [2.256, 11.813, 8.701], [8.473, 12.584, 7.254], [1.865, 2.168, 10.553], [2.613, 0.463, 12.621], [10.013, 7.74, 0.584], [12.239, 2.201, 12.842]]}}, "structure_relaxed_by_dft": {"cubic_cell_side_angstrom": 14.128, "positions_angstrom": {"Ge": [[12.549, 10.564, 11.733], [10.02, 4.199, 2.228], [10.883, 8.282, 9.829], [4.912, 5.94, 3.268], [3.183, 8.124, 9.854], [11.872, 3.088, 4.73], [11.656, 13.227, 5.532], [2.473, 4.682, 11.326], [5.277, 7.159, 10.686], [11.811, 9.611, 6.599], [9.341, 1.916, 9.544]], "Sb": [[3.031, 11.942, 10.505], [9.726, 0.977, 13.042], [5.859, 10.06, 2.727], [13.737, 13.772, 13.593]], "Se": [[2.405, 9.618, 11.522], [10.18, 8.139, 7.562], [11.606, 1.354, 6.427], [5.872, 12.403, 3.979], [9.455, 12.46, 4.918], [13.697, 12.606, 11.243], [4.857, 4.981, 11.528], [3.66, 9.233, 7.806]], "Te": [[3.557, 0.669, 5.945], [0.894, 11.472, 0.655], [6.924, 1.358, 1.907], [4.565, 6.847, 0.86], [2.958, 13.483, 3.581], [3.512, 2.395, 0.906], [13.087, 9.614, 0.023], [13.125, 12.421, 3.518], [7.432, 6.688, 3.397], [6.062, 1.469, 11.942], [0.529, 0.604, 3.104], [7.001, 7.107, 8.763], [8.206, 6.875, 13.157], [11.434, 2.006, 2.351], [3.266, 7.129, 4.9], [8.491, 2.241, 7.126], [0.953, 3.068, 7.53], [10.496, 5.901, 10.859], [12.03, 2.351, 9.725], [1.611, 6.15, 9.369], [8.484, 10.894, 1.607], [0.953, 3.319, 0.857], [1.124, 0.318, 7.204], [7.694, 3.875, 1.017], [13.395, 8.93, 9.886], [5.84, 11.622, 10.049], [11.451, 5.777, 0.704], [4.566, 12.115, 0.172], [5.961, 11.778, 6.469], [2.734, 9.464, 3.514], [11.103, 12.884, 0.097], [6.415, 8.876, 12.339], [8.067, 3.403, 11.202], [3.918, 3.664, 4.157], [2.06, 7.829, 1.224], [9.967, 10.225, 11.311], [0.954, 5.579, 13.294], [12.958, 7.67, 3.806], [9.606, 13.709, 10.588], [11.115, 9.829, 4.054], [14.123, 8.5, 6.215], [5.544, 5.563, 7.041], [6.263, 2.205, 4.441], [12.083, 4.911, 8.712], [5.951, 2.974, 7.952], [7.345, 12.421, 13.714], [6.913, 8.904, 5.061], [9.847, 4.796, 4.768], [5.478, 0.226, 9.548], [0.201, 4.029, 5.02], [12.069, 11.923, 7.792], [2.092, 11.246, 7.925], [8.688, 12.046, 7.333], [1.936, 2.267, 10.775], [3.308, 0.308, 13.099], [9.931, 8.166, 0.811], [12.108, 2.534, 12.527]]}}, "run_times": ["a learned potential's quench at 0.5 K/ps in LAMMPS, 4 melts to a run, 4 runs (399 to 401 atoms): 6,303 to 6,339 s each on 4 vCPUs (AMD EPYC).", "a learned potential's quench of 6 small cells in LAMMPS (80 atoms): 206 s on 4 vCPUs (AMD EPYC).", "r²SCAN-D3 relaxation, 6 runs (78 to 80 atoms): 388 to 536 s each on 16 vCPUs (AMD EPYC, Intel Xeon).", "r²SCAN-D3 single point, 6 runs (78 to 80 atoms): 12 to 18 s each on 16 vCPUs (AMD EPYC, Intel Xeon).", "HSE06 single point, 6 runs (78 to 80 atoms): 37 to 59 s each on 16 vCPUs (AMD EPYC, Intel Xeon)."]}